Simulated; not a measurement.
{"formula": "Sr5Ge2Te2", "space_group": "Cmce", "property": "band gap", "method": {"name": "HSE06, without phonons or spin–orbit coupling, but for the values that name the coupling", "program": "dft", "known_error": "In our tests on 150 semiconductors to which it gave 1 to 4 eV, HSE06 missed the measured gap by 0.3 eV on average, and was up to about 1 eV too narrow in ionic ones."}, "notes": ["HSE06's band edges were sought on its k-mesh, at points where the ground state's bands lie at or near their edges, and where its own levels pointed to a narrower gap. So a place that symmetry doesn't fix is usually taken from those bands, and is only rough.", "The change that spin–orbit coupling makes to the gap is from HSE06 made self-consistent with it.", "Coordinates of k are in the reciprocal axes of the conventional cell."], "structure": {"cell": {"a": 16.608, "b": 8.407, "c": 8.417}, "sites": [["Sr", "4a", 0, 0, 0], ["Sr", "16g", 0.1302, 0.17, 0.3315], ["Ge", "8f", 0, 0.1153, 0.6149], ["Te", "8d", 0.2053, 0, 0]], "relaxed_in": "r²SCAN+rVV10", "starting_structure": "a guess, made by putting other elements into another crystal's structure, and relaxing or resizing it with learned potentials"}, "values": {"band_gap_eV": 1.35, "gap_type": "indirect, but nearly direct", "valence_top_at": "zone-boundary point k = (0.5, 0.5, 0.5)", "conduction_bottom_at": "near k = (0, 0.56, 0.4)", "least_direct_gap_eV": 1.37, "least_direct_gap_at": "near k = (0, 0.56, 0.43)", "band_gap_with_spin_orbit_eV": 1.34, "least_direct_gap_with_spin_orbit_eV": 1.37}, "ground_state": {"method": "r²SCAN+rVV10", "program": "dft", "energy_above_hull_meV_per_atom": 0, "band_gap_eV": 1.06, "band_gap_with_spin_orbit_eV": 1.06, "magnetic_order": "none"}, "notes_on_the_results": {"notes": ["At their nearest, the two edges' k-points lie 0.21 Å⁻¹ apart."]}, "run_times": {"this_property": ["HSE06 single point with band energies (18 atoms, 36 k-points, bands at 7 k-points): 31 s on 32 vCPUs (AMD EPYC).", "HSE06 single point with band energies (18 atoms, 6 k-points, bands at 3 k-points): 19 s on 16 vCPUs (AMD EPYC).", "HSE06+SOC single point with band energies (18 atoms, 6 k-points, bands at 3 k-points): 85 s on 32 vCPUs (AMD EPYC).", "Together these used 67 vCPU-minutes."]}}